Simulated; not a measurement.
{"material": "amorphous Si₅₁Y₃₅Al₁₄ oxide", "family": "silicate, aluminate and oxynitride glasses", "design": {"Al": 14, "Mg": 0, "Sr": 0, "La": 0, "Y": 35, "Sc": 0, "Ta": 0, "Ti": 0, "nitrogen": 0}, "nominal_atomic_percent": {"Si": 18.51, "Y": 12.7, "Al": 5.08, "O": 63.7}, "method": "One small cell of this glass, which a learned potential quenched from the melt. r²SCAN in the DFT code relaxed the atoms without spin, in a cell whose volume the potential had set, and HSE06 was run on the result. A gap lies between a cell's highest filled and lowest empty levels at Γ, so tail and defect states count. The formation energy is from the elements' crystals and O₂ and N₂ molecules, with no correction. The quench is many orders of magnitude faster than any real melt's, and the glass has no hydrogen or pores, so a deposited film may be denser or lighter. This composition may crystallise or unmix when it is really melted.", "check_against_measurements": "None of these values has been checked against measurements.", "atoms_in_the_cell": {"Al": 4, "O": 51, "Si": 15, "Y": 10}, "shows_crystalline_order": false, "formation_energy_ev_per_atom": -3.25, "r2scan_gap_ev": 4.487, "hse06_gap_ev": 5.592, "relaxation": {"converged": true, "steps": 7, "energy_change_ev": -0.096, "largest_force_left_ev_per_angstrom": 0.042}, "structure_from_the_learned_potential": {"cubic_cell_side_angstrom": 10.281, "positions_angstrom": {"Al": [[5.21, 2.082, 10.156], [7.738, 6.25, 0.365], [8.659, 9.193, 0.735], [2.477, 7.181, 5.554]], "O": [[8.533, 7.347, 3.214], [7.942, 3.23, 7.702], [5.017, 0.947, 1.236], [9.94, 9.757, 2.096], [0.002, 5.34, 2.779], [9.131, 0.549, 10.243], [6.201, 5.915, 6.544], [7.402, 9.265, 4.532], [0.987, 1.078, 3.628], [10.217, 1.879, 7.351], [6.379, 1.369, 3.518], [9.577, 9.109, 7.952], [5.797, 7.546, 3.494], [6.708, 2.97, 10.109], [5.055, 3.319, 2.456], [4.606, 4.43, 5.068], [7.035, 8.436, 7.167], [7.885, 0.667, 7.467], [3.985, 3.344, 10.139], [3.572, 7.68, 0.733], [4.88, 1.087, 8.813], [1.886, 5.986, 4.458], [4.394, 8.871, 8.592], [2.605, 4.98, 2.265], [3.685, 1.478, 3.658], [8.792, 2.123, 2.256], [7.245, 9.195, 1.879], [6.026, 6.705, 0.415], [3.229, 8.57, 4.903], [2.515, 0.244, 7.703], [7.97, 5.221, 9.214], [2.997, 5.486, 9.448], [1.42, 7.394, 2.156], [7.84, 5.156, 1.862], [9.318, 3.102, 10.034], [0.08, 4.438, 6.801], [2.35, 9.837, 1.865], [7.374, 9.336, 9.574], [4.41, 4.151, 7.67], [1.46, 8.735, 9.977], [4.649, 0.043, 6.322], [8.242, 4.979, 4.415], [1.933, 2.683, 5.741], [0.169, 9.691, 5.534], [8.451, 2.173, 5.306], [8.913, 7.503, 0.429], [9.32, 7.233, 6.038], [1.412, 7.79, 6.885], [0.852, 1.57, 0.971], [3.687, 6.459, 6.646], [1.952, 3.194, 8.348]], "Si": [[1.002, 3.166, 6.975], [2.167, 8.386, 1.14], [7.192, 8.288, 3.252], [10.198, 8.442, 6.518], [8.602, 1.966, 6.882], [5.013, 1.643, 2.733], [8.758, 5.772, 3.09], [7.888, 9.416, 8.045], [1.472, 5.973, 2.888], [7.934, 3.614, 9.315], [4.784, 5.196, 6.457], [1.011, 0.419, 2.18], [3.279, 4.008, 8.829], [4.159, 0.052, 7.847], [9.478, 1.901, 0.828]], "Y": [[5.504, 8.893, 0.379], [7.249, 3.317, 3.369], [2.779, 7.449, 8.645], [8.962, 0.427, 4.036], [0.773, 0.375, 8.982], [8.378, 5.481, 6.648], [2.468, 0.315, 5.241], [3.034, 3.568, 4.01], [4.422, 5.337, 1.038], [5.545, 8.362, 5.629]]}}, "structure_relaxed_by_dft": {"cubic_cell_side_angstrom": 10.281, "positions_angstrom": {"Al": [[5.234, 2.067, 10.14], [7.759, 6.266, 0.363], [8.662, 9.187, 0.757], [2.456, 7.192, 5.551]], "O": [[8.532, 7.36, 3.212], [7.944, 3.231, 7.71], [5.014, 0.952, 1.234], [9.939, 9.764, 2.111], [10.276, 5.336, 2.773], [9.137, 0.538, 10.243], [6.201, 5.866, 6.485], [7.403, 9.262, 4.541], [1.001, 1.099, 3.62], [10.21, 1.883, 7.389], [6.398, 1.402, 3.488], [9.568, 9.101, 7.951], [5.794, 7.551, 3.504], [6.728, 2.962, 10.12], [5.083, 3.36, 2.412], [4.505, 4.468, 5.027], [7.039, 8.394, 7.184], [7.868, 0.648, 7.463], [4.01, 3.338, 10.122], [3.556, 7.67, 0.74], [4.898, 1.089, 8.786], [1.848, 5.99, 4.47], [4.407, 8.861, 8.599], [2.586, 5.004, 2.274], [3.705, 1.499, 3.639], [8.821, 2.112, 2.252], [7.238, 9.185, 1.886], [6.034, 6.688, 0.419], [3.207, 8.57, 4.884], [2.525, 0.213, 7.716], [7.973, 5.223, 9.213], [3.031, 5.479, 9.453], [1.395, 7.425, 2.179], [7.846, 5.174, 1.865], [9.33, 3.107, 10.041], [0.1, 4.464, 6.834], [2.353, 9.83, 1.88], [7.355, 9.329, 9.581], [4.379, 4.149, 7.63], [1.456, 8.733, 9.992], [4.641, 0.012, 6.311], [8.243, 4.982, 4.417], [1.927, 2.678, 5.78], [0.193, 9.701, 5.537], [8.481, 2.169, 5.325], [8.931, 7.511, 0.41], [9.324, 7.25, 6.008], [1.406, 7.798, 6.903], [0.864, 1.546, 0.952], [3.699, 6.495, 6.633], [1.956, 3.202, 8.365]], "Si": [[0.993, 3.177, 7.003], [2.161, 8.387, 1.153], [7.188, 8.288, 3.267], [10.201, 8.443, 6.517], [8.593, 1.961, 6.904], [5.026, 1.688, 2.715], [8.755, 5.785, 3.102], [7.868, 9.4, 8.048], [1.455, 5.992, 2.897], [7.947, 3.619, 9.321], [4.758, 5.198, 6.427], [1.01, 0.414, 2.189], [3.294, 4.003, 8.822], [4.17, 0.035, 7.844], [9.489, 1.891, 0.817]], "Y": [[5.512, 8.849, 0.39], [7.269, 3.34, 3.308], [2.778, 7.452, 8.651], [8.965, 0.422, 4.052], [0.768, 0.359, 8.971], [8.393, 5.496, 6.645], [2.489, 0.299, 5.241], [2.945, 3.557, 4.02], [4.415, 5.321, 1.058], [5.537, 8.322, 5.638]]}}, "run_times": ["a learned potential's quench at 7 K/ps in LAMMPS, 4 melts to a run, 4 runs (397 to 402 atoms): 2,849 to 4,472 s each on 4 vCPUs (AMD EPYC, Intel Xeon).", "a learned potential's quench of 6 small cells in LAMMPS (80 atoms): 160 s on 4 vCPUs (Intel Xeon).", "r²SCAN relaxation, 6 runs (77 to 80 atoms): 23 to 63 s each on 16 vCPUs (AMD EPYC, Intel Xeon).", "r²SCAN single point, 6 runs (77 to 80 atoms): 6 to 10 s each on 16 vCPUs (AMD EPYC, Intel Xeon).", "HSE06 single point, 6 runs (77 to 80 atoms): 12 to 24 s each on 16 vCPUs (AMD EPYC, Intel Xeon)."]}